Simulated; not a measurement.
{"formula": "La2MoC2", "space_group": "P4_2/mnm", "property": "Bader charges", "method": {"name": "r²SCAN, with Bader's analysis of the density", "program": "our DFT code", "known_error": "In our tests on over 100 crystals, our DFT code's and VASP's mean charges of an element differed by 0.01 e in the median, and by about 0.3 e at most, in perchlorates, where our DFT code's match a calculation with all the electrons."}, "notes": ["Sites are numbered by element in the order of the structure's list, and are given only where an element's atoms differ by 0.05 e or more.", "A Bader charge is not an oxidation state: in a salt it's usually smaller, and in an alloy it also counts how the atoms share the space.", "Our own script averages the atoms' charges, and gives any maximum of the density on a bond between two like atoms of a non-metal or metalloid to those atoms.", "Electrons between the atoms, as in an electride, count as an atom's unless the density has a maximum there."], "values": {"mean_charges_e": {"La": 1.24, "Mo": 0.85, "C": -1.66}, "charges_of_unlike_sites_e": {"C1": -1.72, "C2": -1.6}, "mean_basin_volumes_Å3": {"La": 22.6, "Mo": 17.3, "C": 14.4}}, "structure": {"cell": {"a": 5.834, "c": 10.709}, "sites": [["La", "8j", 0.1933, 0.1933, 0.3447], ["Mo", "4f", 0.1756, 0.1756, 0], ["C", "4c", 0, 0.5, 0], ["C", "4e", 0, 0, 0.138]], "relaxed_in": "r²SCAN", "starting_structure": "a guess, made by putting other elements into another crystal's structure, and relaxing or resizing it with learned potentials"}, "ground_state": {"method": "r²SCAN", "program": "our DFT code", "energy_above_hull_meV_per_atom": 0, "magnetic_order": "none"}, "run_times": {"this_property": ["Our DFT code, r²SCAN single point with Bader charges (20 atoms, 294 k-points): 15 s on 16 vCPUs (AMD EPYC)."]}}